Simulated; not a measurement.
{"formula": "La3Si5", "space_group": "Cmcm", "property": "orbital make-up of the electronic states", "method": {"name": "r²SCAN, with Löwdin's projections of the states", "program": "our DFT code", "known_error": "In our tests on 61 crystals, our DFT code and VASP agreed within 0.05 eV on a centre and 1 point on a share nine times in ten, but another choice of orbitals often changes a share by 10 to 60% of itself, and typically moves a centre by 0.1 eV, or by 0.3 for an early metal's d and 0.7 for a metal's p."}, "notes": ["Our DFT code projects the states on free atoms' orbitals, made orthogonal by Löwdin's method, and our own script averages over energy, so counts and shares are approximate.", "A shell's centre is the mean energy of the middle 80% of its filled states, over all its element's atoms, and its marks are the means around their 10% and 90% points. Its count includes its share of the bonds, so a formally empty shell has one too.", "Energies are from the Fermi level, and states are counted down to −12 eV, or −17 for La 5d and Si 3p. A shell may have gaps between its marks, so its centre is a mean and needn't be a level. Weight in a distant band can pull a mark far out, and the centre too.", "Densities of states are of both spins, and are converged to about 5%, except beside narrow peaks and in dips. Those at the Fermi level are averaged over about 0.1 eV, so beside a steep edge they take in its tail.", "The rest of the states lies in shells that aren't named, such as most elements' outer s, or in no orbital, as between the atoms. Most metals' empty p shells aren't projected on, so their neighbours' counts and shares take in part of that weight.", "The d shell of La is wide enough to take in part of the neighbours' states, so its weight in the filled states and at the Fermi level can be too high.", "The f shell of La is empty in the free atom, so its count is mixed in from other states, and its weight in the filled states and at the Fermi level depends much on the projection."], "caution": "The crystal's structure or ground state is in some doubt; see the notes after the results.", "values": {"filled_shells": {"La 5d": {"electrons_per_atom": 2.3, "centre_eV": -2.74, "lower_mark_eV": -7.3, "upper_mark_eV": -0.5}, "La 4f": {"electrons_per_atom": 0.2, "centre_eV": -1.75, "lower_mark_eV": -5.1, "upper_mark_eV": -0.1}, "Si 3p": {"electrons_per_atom": 2.7, "centre_eV": -3.5, "lower_mark_eV": -8.3, "upper_mark_eV": -1.3}}, "states_at_the_fermi_level_per_eV_per_atom": 0.54, "mean_states_per_eV_per_atom_in_ranges_from_the_fermi_level": {"−1.5 to 0 eV": 0.36, "−0.3 to 0 eV": 0.43, "0 to 0.3 eV": 0.57, "0 to 1.5 eV": 0.74}, "shares_at_the_fermi_level_percent": {"La 5d": 43, "Si 3p": 34, "La 4f": 12, "the rest": 11}, "states_at_the_fermi_level_per_eV_per_atom_of_its_element": {"La 5d": 0.62, "La 4f": 0.17, "Si 3p": 0.29}}, "structure": {"cell": {"a": 9.607, "b": 7.886, "c": 9.565}, "sites": [["La", "4c", 0, 0.1577, 0.25], ["La", "8e", 0.2911, 0, 0], ["Si", "4c", 0, 0.566, 0.25], ["Si", "8f", 0, 0.1978, 0.5671], ["Si", "8g", 0.1842, 0.7864, 0.25]], "relaxed_in": "r²SCAN", "starting_structure": "a guess, made by putting other elements into another crystal's structure, and relaxing or resizing it with learned potentials"}, "ground_state": {"method": "r²SCAN", "program": "our DFT code", "energy_above_hull_meV_per_atom": 50, "magnetic_order": "none"}, "notes_on_the_results": {"notes": ["Within 1.5 eV of the Fermi level the density of states, per eV and atom and averaged over about 0.1 eV, is highest (1.11) at the upper end of that range. Within 1.5 eV of the Fermi level it is lowest (0.21) at −0.40 eV.", "The remaining notes are on the crystal's structure and ground state.", "The crystal lies 50 meV per atom above another structure of this formula, one built by analogy with a form of Sm₃Ge₅, in space group P-62c."]}, "run_times": {"this_property": ["Our DFT code, r²SCAN single point with density of states (16 atoms, 144 k-points, 847-point k-mesh for the density of states): 66 s on 16 vCPUs (Intel Xeon)."]}}